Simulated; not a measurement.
{"series": "On fluorinated rutile SnO₂(110), with 9.3 F per nm², one Sn atom takes one THF after another", "what_changes": "their number", "about": "These values are gathered from the members' own records, and the series may have further members that aren't given here. A pair of members is compared in the methods that have both. The methods disagree on it if two put it in opposite orders, each by more than any stated margin, and it's otherwise too close to tell if one is within that margin. Signs are counted likewise. A percentage is null where the mean size is within the margin. Agreement between methods doesn't show that they're right.", "quantities": [{"quantity": "the energy of the whole removal from this site, in eV", "methods_and_checks": ["A model of a step in thermal atomic layer etching. Materials and reagents are varied systematically, so this pair needn't be a known or workable etch. Each value is the energy of its equation's right side less the left, so a large positive one is a very unfavourable step. What isn't in square brackets is a gas. Each gas is the one written molecule, though some would condense or form dimers, as those of Al and Ga do strongly. Plane-wave PAW DFT, with no zero-point terms. Learned potentials proposed the structures, r²SCAN+rVV10 converged them, and any other method is a single point on those. RPBE has no dispersion term, so can put a state that dispersion binds, as it does a large adsorbed molecule, far too high. This sort of step hasn't been checked against measurements on surfaces. With two or more ligands on the atom, one search alone can miss a far lower form. "], "members": [{"member": "1", "note": "[surface] + THF → [vacancy] + SnF₄(THF). Its own record lists a doubt.", "r²SCAN+rVV10": 4.75, "HSE06-D3(BJ)": 4.73, "rev-vdW-DF2": 3.71, "RPBE": 2.14, "ωB97M-V": 4.86}, {"member": "2", "note": "[surface] + 2 THF → [vacancy] + SnF₄(THF)₂. Its own record lists a doubt.", "r²SCAN+rVV10": 3.69, "HSE06-D3(BJ)": 3.88, "rev-vdW-DF2": 2.85, "RPBE": 1.9, "ωB97M-V": 3.84}], "agreement": {"margin": 0.03, "all methods but RPBE": {"on_each_member's_sign": {"agree": 2, "disagree": 0}, "on_each_pair's_order": {"agree": 1, "disagree": 0}}, "all methods": {"on_each_member's_sign": {"agree": 2, "disagree": 0}, "on_each_pair's_order": {"agree": 1, "disagree": 0}}, "HSE06-D3(BJ) against r²SCAN+rVV10": {"on_each_member's_sign": {"agree": 2, "disagree": 0}, "on_each_pair's_order": {"agree": 1, "disagree": 0}, "mean_difference": 0.085, "mean_absolute_difference_as_percent_of_the_mean_size": 2.5, "mean_absolute_difference_in_changes_between_members_as_percent_of_their_mean_size": 19.8}, "rev-vdW-DF2 against r²SCAN+rVV10": {"on_each_member's_sign": {"agree": 2, "disagree": 0}, "on_each_pair's_order": {"agree": 1, "disagree": 0}, "mean_difference": -0.94, "mean_absolute_difference_as_percent_of_the_mean_size": 22.3, "mean_absolute_difference_in_changes_between_members_as_percent_of_their_mean_size": 18.9}, "ωB97M-V against r²SCAN+rVV10": {"on_each_member's_sign": {"agree": 2, "disagree": 0}, "on_each_pair's_order": {"agree": 1, "disagree": 0}, "mean_difference": 0.13, "mean_absolute_difference_as_percent_of_the_mean_size": 3.1, "mean_absolute_difference_in_changes_between_members_as_percent_of_their_mean_size": 3.8}, "RPBE against r²SCAN+rVV10": {"on_each_member's_sign": {"agree": 2, "disagree": 0}, "on_each_pair's_order": {"agree": 1, "disagree": 0}, "mean_difference": -2.2, "mean_absolute_difference_as_percent_of_the_mean_size": 52.1, "mean_absolute_difference_in_changes_between_members_as_percent_of_their_mean_size": 77.4}}}]}